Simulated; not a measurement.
{"subject": "Diffusion of Ca along the Σ11 (113)[1-10] symmetric tilt boundary of Rh (fcc)", "series": ["Solutes and the host's own atoms diffusing along the Σ11 (113)[1-10] symmetric tilt boundary of Rh (fcc), in which the moving element changes", "Diffusion of Ca along grain boundaries of Rh (fcc), in which the boundary changes", "Diffusion of Ca along the Σ11 (113)[1-10] symmetric tilt boundary of metals, in which the host changes"], "method": "Plane-wave PAW r²SCAN, at a cutoff of 450 eV, with no spin–orbit coupling, zero-point energy, tunnelling or entropy. The periodic cell has 168 sites and one defect, 8.9 Å from its images. Its size is fixed, as are the atoms at its second boundary, 13.9 Å away. The perfect crystal's cell has 108 sites, and meshes that are about as dense. A learned potential proposed the defect's forms and the hops between them, some of several atoms at once, within about 4.5 Å of the boundary. An optimiser of ours then relaxed on r²SCAN's forces the forms that might be lowest, and the forms and saddles of the lowest routes, aiming at 0.03 eV/Å, on 5 k-points and with a Gaussian smearing of 0.25 eV. Those runs had no spin. It passed by those of the host's hops that the potential, corrected by the case's DFT results, put about 0.3 eV or more under their route's top. Hops in which atoms pass from site to site in a ring round the cell were left out. Each relaxed hop was traced from end to end, in steps that move no atom by more than about 1 Å, so a short one may have no points but its ends and its top. No frequencies were calculated. Each energy is a single point on 24 k-points, with a search for lower electronic states, extrapolated from a smearing of 0.15 eV. There the program solves a few k-points and interpolates to the rest, and the search's trials take a coarser mesh. The other methods are such single points on r²SCAN's deciding structures, on 24 k-points, scaled to their own volume of Rh: PBEsol (360 eV, lengths × 0.9943) and RPBE (360 eV, lengths × 1.0142). Lengths, charges and moments are r²SCAN's. A route is a chain of hops that carries Ca on without end, at least partly along the named direction, and its migration barrier is its highest point over that defect's lowest form. A guest and its vacancy or extra atom travel together, within about half the cell's width, so routes on which they part are left out. Each activation energy counts from the lowest state in its own cell, so where the boundary binds the mover it can have a higher one than the crystal and still carry more. An activation energy adds the cost of forming that defect from the lowest state of Ca in the same cell, with the host's atoms taken from or given to the perfect crystal.", "known_errors": "In random cases without a gap, a second search, twice as hard and on another potential, changed the easiest direction's value by 0.03 eV on average (2% of the mean value), and by over 0.1 eV in 4 of 32, and the other direction's by 0.02 eV on average (1% of the mean value), and by over 0.1 eV in 3 of 32. In tests, mostly of metals' grain boundaries, a new search in a cell of about twice the area changed the easiest direction's value by 0.15 eV on average (8% of the mean value), and by over 0.1 eV in 7 of 12, and the other direction's by 0.13 eV on average (6% of the mean value), and by over 0.1 eV in 3 of 11. One ordered boundary or interface at 0 K isn't a real one, which is more disordered and has many routes.", "lab_check": "This sort missed its lab check, of activation energies in metals. Differences between guests in one metal were off by 0.41 eV, or 148% of their measured size. Differences between metals' self-diffusion were off by 0.50 eV, or 54% of their measured size. Most guests' measurements are of the triple product, which includes segregation, and were compared with the route's top over the guest in the perfect crystal. The median of three of our higher-energy boundaries stood for a polycrystal. Each was taken in its easiest direction, though a real polycrystal needs the harder ones too.", "clean_boundary": {"method": "r²SCAN", "crystal": "fcc", "sigma": 11, "disorientation_deg": 50.48, "energy_J_m2": 0.515, "excess_volume_A": 0.12, "work_of_separation_J_m2": 4.86, "roomiest_hole_radius_A": 2.05, "roomiest_hole_radius_in_the_bulk_A": 1.9, "repeat_in_coincidence_cells": 1, "found_by": "A search of 3,020 trials on interatomic potentials, ranked by the learned PET-MAD, varied the grains' slide, the boundary's number of atoms and its repeat, at the crystal's composition. r²SCAN relaxed the lowest candidates, and this is the lowest of those that ended soundly, or the simplest that ties with it."}, "in_the_perfect_crystal": [{"defect": "Ca on a site", "searched": {"PET-MAD": {"starts": 5, "forms": 1}, "r²SCAN": {"forms": 1}}, "forms": [{"form": "A", "Ca": {"neighbours_A": {"Rh": [2.75, 2.75, 2.75, 2.75, 2.75, 2.75, 2.75, 2.75, 2.75, 2.75, 2.75, 2.75]}, "next_atom_beyond_those_A": 3.78, "Voronoi_volume_A3": 14.8, "from_the_nearest_Rh_site_A": 0.0, "Bader_charge_e": 1.2}, "over_the_lowest_form_eV": {"r²SCAN": 0.0}}], "lowest_form_over_the_lowest_state_of_Ca_here_eV": {"r²SCAN": 0.0, "PBEsol": 0.0, "RPBE": 0.0}}, {"defect": "Ca in place of Rh, with one Rh vacancy", "searched": {"PET-MAD": {"starts": 20, "forms": 5, "paths": 8}, "r²SCAN": {"forms": 2, "paths": 2}}, "forms": [{"form": "A", "Ca": {"neighbours_A": {"Rh": [2.66, 2.66, 2.66, 2.66, 2.77, 2.77, 2.9, 2.9, 2.9, 2.9, 3.04]}, "next_atom_beyond_those_A": 3.49, "Voronoi_volume_A3": 16.9, "from_the_nearest_Rh_site_A": 0.37, "Bader_charge_e": 1.24}, "emptiest_Rh_site_before_it_was_emptied": {"neighbours_A": {"Rh": [2.69, 2.69, 2.69, 2.69, 2.69, 2.69, 2.69, 2.69, 2.69, 2.69, 2.69, 2.69]}, "next_atom_beyond_those_A": 3.8, "Voronoi_volume_A3": 13.7}, "nearest_atom_to_that_site_now_A": 2.32, "Ca_to_that_A": 2.32, "over_the_lowest_form_eV": {"r²SCAN": 0.0}}, {"form": "B", "Ca": {"neighbours_A": {"Rh": [2.75, 2.75, 2.75, 2.75, 2.75, 2.76, 2.76, 2.76, 2.76, 2.77, 2.77, 2.77]}, "next_atom_beyond_those_A": 3.77, "Voronoi_volume_A3": 14.8, "from_the_nearest_Rh_site_A": 0.02, "Bader_charge_e": 1.2}, "emptiest_Rh_site_before_it_was_emptied": {"neighbours_A": {"Rh": [2.69, 2.69, 2.69, 2.69, 2.69, 2.69, 2.69, 2.69, 2.69, 2.69, 2.69, 2.69]}, "next_atom_beyond_those_A": 3.8, "Voronoi_volume_A3": 13.7}, "nearest_atom_to_that_site_now_A": 2.59, "Ca_to_that_A": 4.64, "over_the_lowest_form_eV": {"r²SCAN": 0.44}}], "lowest_form_over_the_lowest_state_of_Ca_here_eV": {"r²SCAN": 1.36, "PBEsol": 1.56, "RPBE": 1.23}, "main_hops": [{"hop": 1, "between_forms": ["A", "A"], "atoms_that_move_A": [["Ca", 1.96]], "Ca_at_the_top": {"neighbours_A": {"Rh": [2.54, 2.54, 2.54, 2.54]}, "next_atom_beyond_those_A": 3.0, "Voronoi_volume_A3": 18.2, "Bader_charge_e": 1.24}, "top_over_its_two_ends_eV": {"r²SCAN": [0.33, 0.33]}, "top_over_the_lowest_form_eV": {"r²SCAN": 0.33}}, {"hop": 2, "between_forms": ["A", "B"], "atoms_that_move_A": [["Rh", 2.55]], "Rh_at_the_top": {"neighbours_A": {"Rh": [2.45, 2.46, 2.48, 2.48]}, "next_atom_beyond_those_A": 2.88, "Voronoi_volume_A3": 17.2, "Bader_charge_e": 0.0}, "top_over_its_two_ends_eV": {"r²SCAN": [1.8, 1.36]}, "top_over_the_lowest_form_eV": {"r²SCAN": 1.8}}], "lowest_route_in_any_direction": {"hops_in_a_repeat": 7, "repeat_A": 2.69, "highest_hop": 2, "migration_barrier_eV": {"r²SCAN": 1.8, "PBEsol": 1.95, "RPBE": 1.67}}}, {"defect": "Ca as an interstitial, or on a site beside an interstitial Rh atom", "not_calculated": "The learned potential put this defect's forms, and any routes that it found, over 1 eV above another's."}], "at_the_boundary": [{"defect": "Ca on a site", "searched": {"PET-MAD": {"starts": 20, "forms": 4}, "r²SCAN": {"forms": 1}}, "forms": [{"form": "A", "Ca": {"height_A": 0.0, "neighbours_A": {"Rh": [2.73, 2.73, 2.78, 2.78, 2.78, 2.78, 2.79, 2.79, 2.88, 2.88, 2.88, 2.88]}, "next_atom_beyond_those_A": 3.72, "Voronoi_volume_A3": 15.8, "from_the_nearest_Rh_site_A": 0.12, "Bader_charge_e": 1.24}, "over_the_lowest_form_eV": {"r²SCAN": 0.0}}], "lowest_form_over_the_lowest_state_of_Ca_here_eV": {"r²SCAN": 0.06, "PBEsol": 0.0, "RPBE": 0.09}}, {"defect": "Ca in place of Rh, with one Rh vacancy", "searched": {"PET-MAD": {"starts": 103, "forms": 76, "paths": 334}, "r²SCAN": {"forms": 14, "paths": 11, "further_tops_looked_at": 1}}, "forms": [{"form": "A", "Ca": {"height_A": 0.01, "neighbours_A": {"Rh": [2.6, 2.72, 2.72]}, "next_atom_beyond_those_A": 2.99, "Voronoi_volume_A3": 19.4, "from_the_nearest_Rh_site_A": 1.26, "Bader_charge_e": 1.33}, "emptiest_Rh_site_before_it_was_emptied": {"height_A": 1.27, "neighbours_A": {"Rh": [2.53, 2.65, 2.65, 2.65, 2.65, 2.66, 2.69, 2.69, 2.74, 2.74, 2.74]}, "next_atom_beyond_those_A": 3.69, "Voronoi_volume_A3": 14.1}, "nearest_atom_to_that_site_now_A": 1.28, "Ca_to_that_A": 1.28, "over_the_lowest_form_eV": {"r²SCAN": 0.0}}, {"form": "B", "Ca": {"height_A": 0.19, "neighbours_A": {"Rh": [2.58, 2.68, 2.68, 2.83, 2.84, 2.9, 2.9, 3.14, 3.14, 3.21, 3.21]}, "next_atom_beyond_those_A": 3.38, "Voronoi_volume_A3": 18.4, "from_the_nearest_Rh_site_A": 0.59, "Bader_charge_e": 1.28}, "emptiest_Rh_site_before_it_was_emptied": {"height_A": 1.27, "neighbours_A": {"Rh": [2.53, 2.65, 2.65, 2.65, 2.65, 2.66, 2.69, 2.69, 2.74, 2.74, 2.74]}, "next_atom_beyond_those_A": 3.69, "Voronoi_volume_A3": 14.1}, "nearest_atom_to_that_site_now_A": 2.16, "Ca_to_that_A": 2.16, "over_the_lowest_form_eV": {"r²SCAN": 1.1}}, {"form": "C", "Ca": {"height_A": 1.31, "neighbours_A": {"Rh": [2.63, 2.66, 2.67, 2.68, 2.68, 2.85, 2.97, 2.98, 3.0, 3.15]}, "next_atom_beyond_those_A": 3.38, "Voronoi_volume_A3": 17.8, "from_the_nearest_Rh_site_A": 0.46, "Bader_charge_e": 1.25}, "emptiest_Rh_site_before_it_was_emptied": {"height_A": 2.33, "neighbours_A": {"Rh": [2.65, 2.65, 2.66, 2.69, 2.69, 2.7, 2.7, 2.7, 2.71, 2.71, 2.72, 2.72]}, "next_atom_beyond_those_A": 3.78, "Voronoi_volume_A3": 13.8}, "nearest_atom_to_that_site_now_A": 2.21, "Ca_to_that_A": 2.21, "over_the_lowest_form_eV": {"r²SCAN": 1.55}}, {"form": "D", "Ca": {"height_A": 1.15, "neighbours_A": {"Rh": [2.55, 2.75, 2.77, 2.78, 2.79, 2.79, 2.79, 2.8, 2.8, 2.8, 2.81]}, "next_atom_beyond_those_A": 3.59, "Voronoi_volume_A3": 15.6, "from_the_nearest_Rh_site_A": 0.12, "Bader_charge_e": 1.21}, "emptiest_Rh_site_before_it_was_emptied": {"height_A": 1.27, "neighbours_A": {"Rh": [2.53, 2.65, 2.65, 2.65, 2.65, 2.66, 2.69, 2.69, 2.74, 2.74, 2.74]}, "next_atom_beyond_those_A": 3.69, "Voronoi_volume_A3": 14.1}, "nearest_atom_to_that_site_now_A": 2.45, "Ca_to_that_A": 4.62, "over_the_lowest_form_eV": {"r²SCAN": 1.94}}, {"form": "E", "Ca": {"height_A": 1.15, "neighbours_A": {"Rh": [2.55, 2.75, 2.75, 2.77, 2.78, 2.78, 2.78, 2.79, 2.79, 2.79, 2.8]}, "next_atom_beyond_those_A": 3.59, "Voronoi_volume_A3": 15.4, "from_the_nearest_Rh_site_A": 0.12, "Bader_charge_e": 1.2}, "emptiest_Rh_site_before_it_was_emptied": {"height_A": 1.27, "neighbours_A": {"Rh": [2.53, 2.65, 2.65, 2.65, 2.65, 2.66, 2.69, 2.69, 2.74, 2.74, 2.74]}, "next_atom_beyond_those_A": 3.69, "Voronoi_volume_A3": 14.1}, "nearest_atom_to_that_site_now_A": 2.41, "Ca_to_that_A": 3.62, "over_the_lowest_form_eV": {"r²SCAN": 1.97}}, {"form": "F", "Ca": {"height_A": 1.16, "neighbours_A": {"Rh": [2.56, 2.75, 2.77, 2.78, 2.78, 2.79, 2.8, 2.8, 2.81, 2.81, 2.82]}, "next_atom_beyond_those_A": 3.57, "Voronoi_volume_A3": 15.7, "from_the_nearest_Rh_site_A": 0.12, "Bader_charge_e": 1.22}, "emptiest_Rh_site_before_it_was_emptied": {"height_A": 2.33, "neighbours_A": {"Rh": [2.65, 2.65, 2.66, 2.69, 2.69, 2.7, 2.7, 2.7, 2.71, 2.71, 2.72, 2.72]}, "next_atom_beyond_those_A": 3.78, "Voronoi_volume_A3": 13.8}, "nearest_atom_to_that_site_now_A": 2.48, "Ca_to_that_A": 4.62, "over_the_lowest_form_eV": {"r²SCAN": 2.06}}], "lowest_form_over_the_lowest_state_of_Ca_here_eV": {"r²SCAN": 0.0, "PBEsol": 0.11, "RPBE": 0.0}, "main_hops": [{"hop": 1, "between_forms": ["A", "E"], "atoms_that_move_A": [["Rh", 2.66], ["Ca", 1.14]], "Ca_at_the_top": {"height_A": 1.06, "neighbours_A": {"Rh": [2.52, 2.68, 2.73, 2.74, 2.78, 2.8, 2.81, 2.83, 2.85, 2.89, 2.89]}, "next_atom_beyond_those_A": 3.39, "Voronoi_volume_A3": 15.6, "Bader_charge_e": 1.21}, "top_over_its_two_ends_eV": {"r²SCAN": [2.59, 0.62]}, "top_over_the_lowest_form_eV": {"r²SCAN": 2.59}}, {"hop": 2, "between_forms": ["B", "D"], "atoms_that_move_A": [["Rh", 2.68], ["Ca", 2.07]], "Ca_at_the_top": {"height_A": 0.9, "neighbours_A": {"Rh": [2.46, 2.67, 2.69, 2.83, 2.83, 2.96, 3.02, 3.02, 3.03, 3.06, 3.15]}, "next_atom_beyond_those_A": 3.41, "Voronoi_volume_A3": 17.4, "Bader_charge_e": 1.26}, "top_over_its_two_ends_eV": {"r²SCAN": [1.83, 0.99]}, "top_over_the_lowest_form_eV": {"r²SCAN": 2.93}}, {"hop": 3, "between_forms": ["D", "C"], "atoms_that_move_A": [["Rh", 2.49]], "Rh_at_the_top": {"height_A": 1.78, "neighbours_A": {"Rh": [2.47, 2.5, 2.51, 2.51]}, "next_atom_beyond_those_A": 2.89, "Voronoi_volume_A3": 17.0, "Bader_charge_e": -0.04}, "top_over_its_two_ends_eV": {"r²SCAN": [1.09, 1.48]}, "top_over_the_lowest_form_eV": {"r²SCAN": 3.03}}, {"hop": 4, "between_forms": ["F", "C"], "atoms_that_move_A": [["Rh", 2.54]], "Rh_at_the_top": {"height_A": 2.3, "neighbours_A": {"Rh": [2.47, 2.5, 2.5, 2.51, 2.78, 2.84, 2.94, 2.97], "Ca": [3.1]}, "next_atom_beyond_those_A": 3.48, "Voronoi_volume_A3": 17.1, "Bader_charge_e": -0.02}, "top_over_its_two_ends_eV": {"r²SCAN": [1.03, 1.54]}, "top_over_the_lowest_form_eV": {"r²SCAN": 3.1}}], "lowest_route_along_[1-10]": {"hops_in_a_repeat": 5, "repeat_A": {"[1-10]": 2.69, "[33-2]": 0.0}, "highest_hop": 1, "migration_barrier_eV": {"r²SCAN": 2.59, "PBEsol": 2.64, "RPBE": 2.44}}, "lowest_route_along_[33-2]": {"hops_in_a_repeat": 11, "repeat_A": {"[1-10]": 1.34, "[33-2]": 4.46}, "highest_hop": 4, "migration_barrier_eV": {"r²SCAN": 3.1, "PBEsol": 3.26, "RPBE": 2.89}}}, {"defect": "Ca as an interstitial, or on a site beside an interstitial Rh atom", "not_calculated": "The learned potential put this defect's forms, and any routes that it found, over 1 eV above another's."}], "result": {"in the perfect crystal": {"carried_in_r²SCAN_by": "Ca in place of Rh, with one Rh vacancy", "activation_energy_eV": {"r²SCAN": 3.16, "PBEsol": 3.51, "RPBE": 2.91}}, "along [1-10]": {"carried_in_r²SCAN_by": "Ca in place of Rh, with one Rh vacancy", "activation_energy_eV": {"r²SCAN": 2.59, "PBEsol": 2.75, "RPBE": 2.44}}, "along [33-2]": {"carried_in_r²SCAN_by": "Ca in place of Rh, with one Rh vacancy", "activation_energy_eV": {"r²SCAN": 3.1, "PBEsol": 3.37, "RPBE": 2.89}}, "segregation_energy_eV_negative_if_bound": {"r²SCAN": -0.66, "PBEsol": -0.61, "RPBE": -0.67}, "easiest_top_over_the_lowest_state_in_the_perfect_crystal_eV": {"r²SCAN": 1.93, "PBEsol": 2.14, "RPBE": 1.77}, "easiest_direction_less_the_perfect_crystal_eV": {"r²SCAN": -0.57, "PBEsol": -0.76, "RPBE": -0.47}, "agreement": "The methods agree on the sign. In r²SCAN, PBEsol and RPBE the activation energy is lower along the boundary. They span 0.29 eV, or 38% of the largest.", "with_the_segregation_energy_counted": {"about": "That difference plus the segregation energy is the change in the activation energy of the flux of Ca, while it's dilute and in equilibrium with the perfect crystal. A strongly bound one soon fills its sites, and then gains less.", "easiest_direction_less_the_perfect_crystal_eV": {"r²SCAN": -1.23, "PBEsol": -1.37, "RPBE": -1.14}, "agreement": "The methods agree on the sign. In r²SCAN, PBEsol and RPBE that flux has a lower activation energy along the boundary. They span 0.23 eV, or 17% of the largest."}, "log10_rates": {"about": "The common logarithm of (kT/h) exp(−E/kT), per second, with that activation energy as E. The prefactor is assumed, and entropies and correlation are left out, so it may be off by a few powers of ten.", "at_100_C": {"easiest direction": {"r²SCAN": -22.1, "PBEsol": -24.3, "RPBE": -20.1, "spread": 4.2}, "perfect crystal": {"r²SCAN": -29.8, "PBEsol": -34.5, "RPBE": -26.4, "spread": 8.1}}, "at_400_C": {"easiest direction": {"r²SCAN": -6.2, "PBEsol": -7.4, "RPBE": -5.1, "spread": 2.3}, "perfect crystal": {"r²SCAN": -10.5, "PBEsol": -13.1, "RPBE": -8.6, "spread": 4.5}}}}, "structures": {"of": "Ca in place of Rh, with one Rh vacancy, at the boundary, relaxed in r²SCAN", "cell_A": [[9.4061, 4.4566, 0.0], [0.0, 8.9132, 0.0], [0.0, 0.0, 27.7499]], "boundary_at_z_A": 13.87, "symbols": "Rh Rh Rh Rh Rh Rh Rh Rh Rh Rh Rh Rh Rh Rh Rh Rh Rh Rh Rh Rh Rh Rh Rh Rh Rh Rh Rh Rh Rh Rh Rh Rh Rh Rh Rh Rh Rh Rh Rh Rh Rh Rh Rh Rh Rh Rh Rh Rh Rh Rh Rh Rh Rh Rh Rh Rh Rh Rh Rh Rh Rh Rh Rh Rh Rh Rh Rh Rh Rh Rh Rh Rh Rh Rh Rh Rh Rh Rh Rh Rh Rh Rh Rh Rh Rh Rh Rh Rh Rh Rh Rh Rh Rh Rh Rh Rh Rh Rh Rh Rh Rh Rh Rh Rh Rh Rh Rh Rh Rh Rh Rh Rh Rh Rh Rh Rh Rh Rh Rh Rh Rh Rh Rh Rh Rh Rh Rh Rh Rh Rh Rh Rh Rh Rh Rh Rh Rh Rh Rh Rh Rh Rh Rh Rh Rh Rh Rh Rh Rh Rh Rh Rh Rh Rh Rh Rh Rh Rh Rh Rh Rh Rh Rh Rh Rh Rh Ca", "lowest_form_A": [[1.34, 3.24, 0.0], [2.69, 1.21, 1.27], [2.69, 1.21, 26.48], [2.69, 7.7, 0.0], [4.03, 5.67, 1.27], [4.03, 5.67, 26.48], [4.03, 12.15, 0.0], [5.38, 10.12, 1.27], [5.38, 10.12, 26.48], [5.38, 7.7, 0.0], [6.72, 5.67, 1.27], [6.72, 5.67, 26.48], [6.72, 12.15, 0.0], [8.06, 10.12, 1.27], [8.06, 10.12, 26.48], [8.06, 7.7, 0.0], [9.41, 5.67, 1.27], [9.41, 5.67, 26.48], [9.41, 12.15, 0.0], [10.75, 10.12, 1.27], [10.75, 10.12, 26.48], [2.69, 3.65, 2.33], [1.34, 1.63, 3.51], [1.34, 4.05, 4.65], [2.68, 2.03, 5.8], [1.34, 0.01, 6.95], [1.34, 2.44, 8.1], [2.68, 0.42, 9.24], [2.66, 2.84, 10.41], [1.34, 0.86, 11.6], [2.81, 1.09, 13.88], [1.34, 0.86, 16.14], [2.66, 2.84, 17.34], [2.68, 0.42, 18.51], [1.34, 2.44, 19.64], [1.34, 0.01, 20.8], [2.68, 2.03, 21.95], [1.34, 4.05, 23.1], [1.34, 1.63, 24.24], [2.69, 3.65, 25.42], [4.03, 8.11, 2.33], [2.69, 6.08, 3.51], [2.69, 8.51, 4.65], [4.03, 6.48, 5.79], [2.68, 4.46, 6.95], [2.68, 6.89, 8.09], [4.03, 4.86, 9.24], [4.03, 7.29, 10.35], [2.67, 5.25, 11.57], [2.72, 7.72, 12.58], [4.0, 5.66, 13.87], [2.72, 7.72, 15.17], [2.67, 5.25, 16.18], [4.03, 7.29, 17.39], [4.03, 4.86, 18.51], [2.68, 6.89, 19.66], [2.68, 4.46, 20.8], [4.03, 6.48, 21.96], [2.69, 8.51, 23.1], [2.69, 6.08, 24.24], [4.03, 8.1, 25.42], [5.37, 12.56, 2.33], [4.03, 10.54, 3.51], [4.03, 12.97, 4.65], [5.36, 10.94, 5.8], [4.02, 8.92, 6.94], [4.03, 11.35, 8.1], [5.37, 9.32, 9.23], [5.37, 11.75, 10.36], [4.02, 9.75, 11.53], [4.05, 12.14, 12.61], [5.41, 10.13, 13.87], [4.05, 12.14, 15.14], [4.03, 9.75, 16.22], [5.37, 11.75, 17.39], [5.37, 9.32, 18.52], [4.03, 11.35, 19.65], [4.02, 8.92, 20.81], [5.36, 10.94, 21.95], [4.03, 12.97, 23.1], [4.03, 10.54, 24.24], [5.37, 12.56, 25.42], [6.72, 8.11, 2.33], [5.38, 6.08, 3.51], [5.37, 8.51, 4.65], [6.72, 6.48, 5.8], [5.37, 4.46, 6.94], [5.37, 6.89, 8.08], [6.72, 4.86, 9.23], [6.72, 7.3, 10.36], [5.36, 5.27, 11.55], [5.36, 7.71, 12.6], [6.67, 5.67, 13.87], [5.36, 7.71, 15.15], [5.36, 5.27, 16.2], [6.72, 7.3, 17.39], [6.72, 4.86, 18.52], [5.37, 6.89, 19.67], [5.37, 4.46, 20.81], [6.72, 6.48, 21.95], [5.37, 8.51, 23.1], [5.38, 6.08, 24.24], [6.72, 8.11, 25.42], [8.06, 12.56, 2.33], [6.72, 10.54, 3.51], [6.72, 12.97, 4.65], [8.06, 10.94, 5.79], [6.72, 8.91, 6.94], [6.72, 11.34, 8.08], [8.06, 9.32, 9.24], [8.06, 11.75, 10.35], [6.73, 9.73, 11.55], [6.72, 12.17, 12.6], [8.09, 10.11, 13.87], [6.72, 12.17, 15.15], [6.73, 9.73, 16.2], [8.06, 11.75, 17.4], [8.06, 9.32, 18.51], [6.72, 11.34, 19.67], [6.72, 8.91, 20.81], [8.06, 10.94, 21.96], [6.72, 12.97, 23.1], [6.72, 10.54, 24.24], [8.06, 12.56, 25.42], [9.4, 8.11, 2.33], [8.06, 6.09, 3.51], [8.06, 8.51, 4.65], [9.41, 6.48, 5.8], [8.07, 4.46, 6.94], [8.07, 6.89, 8.09], [9.41, 4.88, 9.24], [9.43, 7.3, 10.41], [8.07, 5.29, 11.53], [8.03, 7.68, 12.61], [9.28, 5.55, 13.87], [8.04, 7.68, 15.14], [8.07, 5.29, 16.22], [9.43, 7.3, 17.34], [9.41, 4.87, 18.51], [8.07, 6.89, 19.65], [8.07, 4.46, 20.81], [9.41, 6.48, 21.95], [8.06, 8.51, 23.1], [8.06, 6.09, 24.24], [9.4, 8.11, 25.42], [10.75, 12.56, 2.33], [9.4, 10.54, 3.51], [9.4, 12.96, 4.65], [10.75, 10.94, 5.8], [9.41, 8.92, 6.95], [9.41, 11.35, 8.09], [10.75, 9.32, 9.27], [10.75, 11.75, 10.38], [9.42, 9.7, 11.57], [9.36, 12.18, 12.58], [10.75, 10.43, 13.87], [9.36, 12.18, 15.17], [9.42, 9.7, 16.18], [10.75, 11.75, 17.37], [10.75, 9.32, 18.48], [9.41, 11.35, 19.66], [9.41, 8.92, 20.8], [10.75, 10.94, 21.95], [9.4, 12.97, 23.1], [9.4, 10.54, 24.24], [10.75, 12.56, 25.42], [1.34, 3.38, 13.86]], "top_of_the_easiest_route_A": [[1.34, 3.24, 0.0], [2.69, 1.21, 1.27], [2.69, 1.21, 26.48], [2.69, 7.7, 0.0], [4.03, 5.67, 1.27], [4.03, 5.67, 26.48], [4.03, 12.15, 0.0], [5.38, 10.12, 1.27], [5.38, 10.12, 26.48], [5.38, 7.7, 0.0], [6.72, 5.67, 1.27], [6.72, 5.67, 26.48], [6.72, 12.15, 0.0], [8.06, 10.12, 1.27], [8.06, 10.12, 26.48], [8.06, 7.7, 0.0], [9.41, 5.67, 1.27], [9.41, 5.67, 26.48], [9.41, 12.15, 0.0], [10.75, 10.12, 1.27], [10.75, 10.12, 26.48], [2.68, 3.65, 2.33], [1.34, 1.63, 3.51], [1.33, 4.05, 4.65], [2.66, 2.02, 5.79], [1.32, -0.01, 6.94], [1.32, 2.43, 8.11], [2.66, 0.4, 9.23], [2.67, 2.82, 10.38], [1.32, 0.75, 11.53], [2.77, 1.07, 13.85], [1.39, 0.9, 16.14], [2.74, 2.85, 17.48], [2.72, 0.43, 18.54], [1.36, 2.45, 19.67], [1.36, 0.02, 20.82], [2.7, 2.04, 21.97], [1.36, 4.06, 23.1], [1.35, 1.63, 24.24], [2.69, 3.65, 25.42], [4.02, 8.1, 2.32], [2.68, 6.08, 3.51], [2.67, 8.5, 4.64], [4.01, 6.48, 5.79], [2.66, 4.45, 6.94], [2.66, 6.88, 8.08], [4.0, 4.85, 9.24], [4.0, 7.29, 10.35], [2.68, 5.26, 11.55], [2.66, 7.67, 12.6], [4.0, 5.65, 13.9], [2.74, 7.73, 15.17], [2.75, 5.37, 16.28], [4.08, 7.34, 17.4], [4.08, 4.9, 18.52], [2.71, 6.91, 19.67], [2.71, 4.47, 20.82], [4.05, 6.49, 21.96], [2.7, 8.52, 23.11], [2.7, 6.09, 24.24], [4.04, 8.11, 25.42], [5.37, 12.56, 2.33], [4.02, 10.54, 3.51], [4.01, 12.96, 4.64], [5.35, 10.94, 5.8], [4.0, 8.91, 6.93], [4.01, 11.34, 8.08], [5.34, 9.31, 9.23], [5.32, 11.75, 10.4], [3.99, 9.74, 11.56], [4.02, 12.14, 12.81], [5.4, 10.13, 13.89], [2.26, 12.19, 15.08], [4.05, 9.8, 16.19], [5.38, 11.77, 17.37], [5.41, 9.35, 18.52], [4.07, 11.36, 19.68], [4.05, 8.93, 20.82], [5.39, 10.95, 21.97], [4.05, 12.97, 23.11], [4.04, 10.55, 24.25], [5.38, 12.56, 25.42], [6.71, 8.1, 2.33], [5.37, 6.08, 3.51], [5.36, 8.5, 4.64], [6.7, 6.48, 5.79], [5.35, 4.45, 6.94], [5.34, 6.88, 8.07], [6.68, 4.85, 9.23], [6.67, 7.27, 10.35], [5.33, 5.24, 11.57], [5.3, 7.69, 12.61], [6.68, 5.64, 13.9], [5.4, 7.72, 15.14], [5.38, 5.26, 16.2], [6.75, 7.3, 17.38], [6.76, 4.87, 18.52], [5.41, 6.91, 19.67], [5.4, 4.47, 20.82], [6.74, 6.5, 21.95], [5.39, 8.52, 23.1], [5.38, 6.09, 24.24], [6.72, 8.11, 25.42], [8.05, 12.56, 2.33], [6.7, 10.54, 3.51], [6.7, 12.96, 4.64], [8.04, 10.93, 5.79], [6.69, 8.91, 6.93], [6.68, 11.34, 8.09], [8.02, 9.31, 9.23], [8.01, 11.76, 10.35], [6.67, 9.72, 11.54], [6.7, 12.14, 12.63], [8.08, 10.09, 13.88], [6.7, 12.16, 15.16], [6.73, 9.74, 16.2], [8.09, 11.74, 17.38], [8.09, 9.32, 18.51], [6.74, 11.36, 19.67], [6.74, 8.93, 20.82], [8.07, 10.95, 21.95], [6.74, 12.98, 23.11], [6.73, 10.55, 24.25], [8.07, 12.56, 25.42], [9.4, 8.1, 2.33], [8.05, 6.08, 3.51], [8.05, 8.5, 4.65], [9.39, 6.48, 5.79], [8.04, 4.45, 6.93], [8.02, 6.88, 8.06], [9.38, 4.86, 9.22], [9.35, 7.27, 10.34], [8.05, 5.27, 11.55], [7.9, 7.68, 12.6], [9.3, 5.54, 13.89], [8.1, 7.69, 15.13], [8.09, 5.28, 16.21], [9.46, 7.31, 17.35], [9.44, 4.88, 18.51], [8.09, 6.91, 19.66], [8.09, 4.47, 20.81], [9.43, 6.5, 21.96], [8.07, 8.52, 23.1], [8.07, 6.09, 24.24], [9.41, 8.11, 25.42], [10.74, 12.56, 2.33], [9.39, 10.54, 3.51], [9.39, 12.96, 4.65], [10.73, 10.93, 5.79], [9.38, 8.9, 6.94], [9.37, 11.33, 8.08], [10.72, 9.3, 9.26], [10.72, 11.71, 10.36], [9.33, 9.76, 11.51], [9.36, 12.13, 12.61], [10.78, 10.23, 13.93], [9.41, 12.16, 15.17], [9.47, 9.69, 16.18], [10.78, 11.78, 17.39], [10.77, 9.34, 18.52], [9.43, 11.36, 19.66], [9.42, 8.93, 20.81], [10.76, 10.95, 21.96], [9.42, 12.98, 23.1], [9.41, 10.55, 24.24], [10.75, 12.56, 25.42], [1.16, 3.24, 12.82]]}, "run_times": ["search for forms and paths on the learned potential PET-MAD, 14 runs (107 to 168 atoms): 2 to 2,665 s each on 8 vCPUs (AMD EPYC).", "search for forms and paths on the learned potential PET-MAD, 2 runs (167 to 169 atoms): 1,997 to 10,379 s each on 16 vCPUs (AMD EPYC).", "force constants on the learned potential PET-MAD, from which DFT's optimiser starts, 10 runs (167 to 168 atoms): 60 to 258 s each on 8 vCPUs (AMD EPYC, Intel Xeon).", "r²SCAN relaxations of forms, paths and saddles in the DFT code, 11 runs (167 to 168 atoms): 14 to 103 s each on one H100.", "r²SCAN single point, with a search for lower electronic states, in the DFT code, 16 runs (107 to 168 atoms): 35 to 86 s each on one H100.", "PBEsol stresses of the perfect crystal, for its lattice, in the DFT code (1 atoms): 6 s on 16 vCPUs (AMD EPYC).", "PBEsol single point, with a search for lower electronic states, in the DFT code, 5 runs (167 to 168 atoms): 31 to 37 s each on one H100.", "RPBE stresses of the perfect crystal, for its lattice, in the DFT code (1 atoms): 5 s on 16 vCPUs (AMD EPYC).", "RPBE single point, with a search for lower electronic states, in the DFT code, 4 runs (167 to 168 atoms): 33 to 40 s each on one H100.", "r²SCAN single point, with a search for lower electronic states, in the DFT code, 2 runs (108 to 168 atoms): 39 to 84 s each on one H200.", "RPBE single point, with a search for lower electronic states, in the DFT code (168 atoms): 39 s on one H200.", "r²SCAN relaxations of forms, paths and saddles in the DFT code, 5 runs (107 to 108 atoms): 263 to 655 s each on 8 vCPUs (AMD EPYC 9755).", "PBEsol single point, with a search for lower electronic states, in the DFT code, 4 runs (107 to 108 atoms): 139 to 405 s each on 8 vCPUs (AMD EPYC, AMD EPYC 9755).", "RPBE single point, with a search for lower electronic states, in the DFT code, 4 runs (107 to 108 atoms): 259 to 514 s each on 8 vCPUs (AMD EPYC, AMD EPYC 9755)."]}